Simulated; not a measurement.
{"formula": "La5Ge3Se", "space_group": "P6_3/mcm", "property": "Bader charges", "method": {"name": "r²SCAN, with Bader's analysis of the density", "program": "our DFT code", "known_error": "In our tests on over 100 crystals, our DFT code's and VASP's mean charges of an element differed by 0.01 e in the median, and by about 0.3 e at most, in perchlorates, where our DFT code's match a calculation with all the electrons."}, "notes": ["Sites are numbered by element in the order of the structure's list, and are given only where an element's atoms differ by 0.05 e or more.", "A Bader charge is not an oxidation state: in a salt it's usually smaller, and in an alloy it also counts how the atoms share the space.", "Our own script averages the atoms' charges, and gives any maximum of the density on a bond between two like atoms of a non-metal or metalloid to those atoms.", "Electrons between the atoms, as in an electride, count as an atom's unless the density has a maximum there."], "caution": "The crystal's structure or ground state is in some doubt; see the notes after the results.", "values": {"mean_charges_e": {"La": 1.39, "Ge": -1.88, "Se": -1.32}, "charges_of_unlike_sites_e": {"La1": 1.26, "La2": 1.48}, "mean_basin_volumes_Å3": {"La": 24.9, "Ge": 36.8, "Se": 27.3}}, "structure": {"cell": {"a": 9.202, "c": 7.15}, "sites": [["La", "4d", "1/3", "2/3", 0], ["La", "6g", 0.2591, 0, 0.25], ["Ge", "6g", 0.6061, 0, 0.25], ["Se", "2b", 0, 0, 0]], "relaxed_in": "r²SCAN", "starting_structure": "a guess, made by putting other elements into another crystal's structure, and relaxing or resizing it with learned potentials"}, "ground_state": {"method": "r²SCAN", "program": "our DFT code", "energy_above_hull_meV_per_atom": 94, "magnetic_order": "ferromagnetic"}, "notes_on_the_results": {"notes": ["The remaining notes are on the crystal's structure and ground state.", "DFT often gives a metal weak moments that the real one lacks, so this one's may not be real."]}, "run_times": {"this_property": ["Our DFT code, r²SCAN single point with Bader charges (18 atoms, 252 k-points, spin-polarised): 2.6 min on 16 vCPUs (Intel Xeon)."]}}